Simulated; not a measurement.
{"formula": "Sr3IrO6", "space_group": "P1", "property": "magnetic ground state among collinear orders", "method": {"name": "r²SCAN", "program": "dft", "known_error": "On insulators without a U in our tests, it told rightly whether a magnet has a net moment or is an antiferromagnet in 124 of 135, missed measured ordered moments by 0.4 μB on average, and gave an order to 9 of 22 that really have none. Its competing phases and elements may have used any of our builds. Put on one zero, their energies agreed within 0.13 meV per atom in nine of ten, but about one magnetic run in fifty ended in another state."}, "notes": ["The moments are spins alone, and a site's is that within a sphere whose radius is about 0.4 of its atom's shortest bond. That holds only a third to three quarters of a 4d or 5d ion's spin.", "A label such as Ir1 counts that element's sites, in the structure's order.", "The values with spin–orbit coupling rest on a further run, with no atom moved and the spins started along c. All the others leave it out.", "With spin–orbit coupling a gap in r²SCAN is usually too narrow, so it needn't be nearer the real one than the gap without.", "The magnetic orders were compared without spin–orbit coupling, which is strong on Ir, and can change which is lowest."], "caution": "Some of these results are doubtful; see the notes after them.", "structure": {"cell": {"a": 10.078, "b": 10.119, "c": 10.12, "alpha": 80.69, "beta": 71.33, "gamma": 60.66}, "sites": [["Sr", "1a", 0, 0, 0], ["Sr", "1a", 0.0034, 0.911, 0.3414], ["Sr", "1a", 0.0477, 0.3096, 0.0337], ["Sr", "1a", 0.1101, 0.6331, 0.8205], ["Sr", "1a", 0.1849, 0.9523, 0.6004], ["Sr", "1a", 0.3081, 0.2369, 0.3288], ["Sr", "1a", 0.3253, 0.574, 0.4484], ["Sr", "1a", 0.3328, 0.653, 0.0712], ["Sr", "1a", 0.4062, 0.968, 0.8441], ["Sr", "1a", 0.4421, 0.3072, 0.9481], ["Sr", "1a", 0.5463, 0.2241, 0.5733], ["Sr", "1a", 0.5924, 0.8779, 0.4676], ["Sr", "1a", 0.6305, 0.6246, 0.259], ["Sr", "1a", 0.7015, 0.9214, 0.0402], ["Sr", "1a", 0.7244, 0.5967, 0.9003], ["Sr", "1a", 0.8156, 0.2536, 0.7742], ["Sr", "1a", 0.8948, 0.2926, 0.4053], ["Sr", "1a", 0.9274, 0.594, 0.5539], ["Ir", "1a", 0.1738, 0.2685, 0.6873], ["Ir", "1a", 0.3433, 0.9436, 0.1862], ["Ir", "1a", 0.5016, 0.6077, 0.6971], ["Ir", "1a", 0.6627, 0.275, 0.2046], ["Ir", "1a", 0.8504, 0.9305, 0.6827], ["Ir", "1a", 1.0018, 0.6025, 0.1949], ["O", "1a", 0.0536, 0.2716, 0.5719], ["O", "1a", 0.0644, 0.7758, 0.5808], ["O", "1a", 0.0631, 0.3918, 0.2417], ["O", "1a", 0.0913, 0.1484, 0.8241], ["O", "1a", 0.1087, 0.6181, 0.3145], ["O", "1a", 0.1754, 0.0616, 0.3373], ["O", "1a", 0.1885, 0.532, 0.0344], ["O", "1a", 0.2111, 0.9555, 0.0806], ["O", "1a", 0.2527, 0.3811, 0.5449], ["O", "1a", 0.2903, 0.2607, 0.809], ["O", "1a", 0.3001, 0.7639, 0.8106], ["O", "1a", 0.3269, 0.7664, 0.2777], ["O", "1a", 0.3559, 0.0809, 0.6008], ["O", "1a", 0.368, 0.1119, 0.081], ["O", "1a", 0.4028, 0.4869, 0.6912], ["O", "1a", 0.4473, 0.3986, 0.1967], ["O", "1a", 0.4503, 0.7127, 0.5272], ["O", "1a", 0.5, 0.9187, 0.2692], ["O", "1a", 0.5226, 0.8022, 0.0416], ["O", "1a", 0.5515, 0.4973, 0.8702], ["O", "1a", 0.6034, 0.7286, 0.7017], ["O", "1a", 0.6026, 0.1357, 0.3267], ["O", "1a", 0.617, 0.3868, 0.3699], ["O", "1a", 0.645, 0.0848, 0.7852], ["O", "1a", 0.7072, 0.4566, 0.6039], ["O", "1a", 0.7083, 0.1699, 0.0355], ["O", "1a", 0.7333, 0.4143, 0.0898], ["O", "1a", 0.7747, 0.9071, 0.5434], ["O", "1a", 0.8214, 0.7774, 0.8004], ["O", "1a", 0.8163, 0.6485, 0.3521], ["O", "1a", 0.8831, 0.6075, 0.0725], ["O", "1a", 0.8833, 0.1587, 0.2132], ["O", "1a", 0.8837, 0.091, 0.5673], ["O", "1a", 0.9467, 0.8123, 0.1445], ["O", "1a", 0.9505, 0.9481, 0.8066], ["O", "1a", 0.9991, 0.4497, 0.78]], "relaxed_in": "r²SCAN", "starting_structure": "a guess, made by putting other elements into another crystal's structure, and relaxing or resizing it with learned potentials"}, "values": {"magnetic_order": "antiferromagnetic", "kind_of_order_is_decided_in_this_method": true, "net_moment_μB_per_formula_unit": 0.0, "site_moments_μB": {"Ir1": [1.13, -1.13], "Ir2": [1.11, -1.11], "Ir3": [1.18, -1.18], "Ir4": [1.18, -1.18], "Ir5": [1.1, -1.1], "Ir6": [1.18, -1.18], "O1": [0.21, -0.21], "O2": [0.09, -0.09], "O3": [0.15, -0.15], "O4": [0.12, -0.12], "O5": [0.23, -0.23], "O6": [0.26, -0.26], "O7": [0.14, -0.14], "O8": [0.18, -0.18], "O9": [0.19, -0.19], "O10": [0.23, -0.23], "O11": [0.2, -0.2], "O12": [0.14, -0.14], "O13": [0.12, -0.12], "O14": [0.18, -0.18], "O15": [0.19, -0.19], "O16": [0.21, -0.21], "O17": [0.17, -0.17], "O18": [0.19, -0.19], "O19": [0.07, -0.07], "O20": [0.1, -0.1], "O21": [0.17, -0.17], "O22": [0.25, -0.25], "O23": [0.1, -0.1], "O24": [0.16, -0.16], "O25": [0.22, -0.22], "O26": [0.14, -0.14], "O27": [0.15, -0.15], "O28": [0.22, -0.22], "O29": [0.25, -0.25], "O30": [0.17, -0.17], "O31": [0.17, -0.17], "O32": [0.15, -0.15], "O33": [0.14, -0.14], "O34": [0.15, -0.15], "O35": [0.16, -0.16], "O36": [0.14, -0.14]}, "with_spin_orbit": {"sizes_of_spin_moments_μB": {"Ir": 1.09, "O": {"from": 0.07, "to": 0.25}}}, "without_it_on_the_same_k_points": {"sizes_of_spin_moments_μB": {"Ir": 1.15, "O": {"from": 0.07, "to": 0.26}}}, "list_of_orders": [{"order": "the ground state's order (spins opposed in all of the Ir2–Ir4 pairs at 5.73 Å, all of the Ir1–Ir4 pairs at 5.75 Å, all of the Ir4–Ir5 pairs at 5.75 Å, none of the Ir5–Ir6 pairs at 5.76 Å, all of the Ir3–Ir5 pairs at 5.77 Å and none at 5.82 Å)", "energy_meV_per_magnetic_atom": -25}, {"order": "spins opposed in none of the Ir2–Ir4 pairs at 5.73 Å, all of the Ir1–Ir4 pairs at 5.75 Å, all of the Ir4–Ir5 pairs at 5.75 Å, none of the Ir5–Ir6 pairs at 5.76 Å, all of the Ir3–Ir5 pairs at 5.77 Å and all at 5.82 Å", "energy_meV_per_magnetic_atom": -25}, {"order": "spins opposed in all of the Ir2–Ir4 pairs at 5.73 Å, all of the Ir1–Ir4 pairs at 5.75 Å, all of the Ir4–Ir5 pairs at 5.75 Å, none of the Ir5–Ir6 pairs at 5.76 Å, none of the Ir3–Ir5 pairs at 5.77 Å and all at 5.82 Å", "energy_meV_per_magnetic_atom": -24}, {"order": "parallel spins", "energy_meV_per_magnetic_atom": 0}]}, "ground_state": {"method": "r²SCAN", "program": "dft", "energy_above_hull_meV_per_atom": 0}, "notes_on_the_results": {"notes": ["By their coarse meshes of k-points, the list's energies can be several meV off.", "Spins are opposed in all of the Ir2–Ir4 pairs at 5.73 Å and in all of the Ir1–Ir4 pairs at 5.74 Å.", "This is the lowest state found from 49 collinear starts. The list's distances and energies, per Ir, are from rougher runs with fewer k-points, on the structure relaxed from parallel spins. With the two compared states relaxed and with the full k-points, this state lies 25 meV per Ir below parallel spins. The list leaves out further states, from −24 up.", "The ground state's band edges weren't searched for again with spin–orbit coupling, so its gap with that may be too wide.", "Without a U, the gap in r²SCAN of a compound with moments on an open d shell can be several times too narrow."]}}